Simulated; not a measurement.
{"series": "Single impacts of Ar at 5 eV on graphite(0001), at 60° from the normal", "what_changes": "the aim, and with it the azimuth", "about": "These values are gathered from the members' own records, and the series may have further members that aren't given here. A pair of members is compared in the methods that have both. The methods disagree on it if two put it in opposite orders, each by more than any stated margin, and it's otherwise too close to tell if one is within that margin. Signs are counted likewise. A percentage is null where the mean size is within the margin. Agreement between methods doesn't show that they're right.", "quantities": [{"quantity": "the share of its energy that the projectile takes away, in %", "methods_and_checks": ["Each value is from one trajectory of a neutral atom into a slab at rest, by Born–Oppenheimer dynamics in VASP in the functional that is named. In r²SCAN this method passed our check against measured scattering and trapping of noble gases on graphite, which doesn't test damage or sputtering. The periodic cells are small, which can change what leaves and the damage. Such cells were tested against much larger ones with Ar, on a learned potential. Where either cell lost an atom off its top, both lost as many in about 70%. The counts of broken bonds differed by 28% of their mean. Bonds are judged by distance."], "members": [{"member": "point 1 of an evenly scattered sequence", "note": "In r²SCAN: The Ar is reflected, and keeps 3.82 eV (76.3% of its energy). Nothing else leaves within 250 fs. No bond is left broken or new. Its own record lists a doubt.", "r²SCAN": 76.3}, {"member": "point 2 of an evenly scattered sequence", "note": "In r²SCAN: The Ar is reflected, and keeps 3.79 eV (75.8% of its energy). Nothing else leaves within 244 fs. No bond is left broken or new. Its own record lists a doubt.", "r²SCAN": 75.8, "PBEsol": 76.7}, {"member": "point 3 of an evenly scattered sequence", "note": "In r²SCAN: The Ar is reflected, and keeps 3.82 eV (76.3% of its energy). Nothing else leaves within 239 fs. No bond is left broken or new. Its own record lists a doubt.", "r²SCAN": 76.3}, {"member": "point 4 of an evenly scattered sequence", "note": "In r²SCAN: The Ar is reflected, and keeps 3.84 eV (76.8% of its energy). Nothing else leaves within 239 fs. No bond is left broken or new. Its own record lists a doubt.", "r²SCAN": 76.8}, {"member": "point 5 of an evenly scattered sequence", "note": "In r²SCAN: The Ar is reflected, and keeps 3.81 eV (76.2% of its energy). Nothing else leaves within 242 fs. No bond is left broken or new. Its own record lists a doubt.", "r²SCAN": 76.2, "PBEsol": 76.9}, {"member": "point 6 of an evenly scattered sequence", "note": "In r²SCAN: The Ar is reflected, and keeps 3.79 eV (75.8% of its energy). Nothing else leaves within 239 fs. No bond is left broken or new. Its own record lists a doubt.", "r²SCAN": 75.8}], "agreement": {"margin": 1.0, "PBEsol against r²SCAN": {"on_each_member's_sign": {"agree": 2, "disagree": 0}, "on_each_pair's_order": {"agree": 0, "disagree": 0, "too_close_to_tell": 1}, "mean_difference": 0.8, "mean_absolute_difference_as_percent_of_the_mean_size": 1.1, "mean_absolute_difference_in_changes_between_members_as_percent_of_their_mean_size": null}}}, {"quantity": "the projectile's greatest depth beneath the host's highest atom, in Å", "methods_and_checks": ["Each value is from one trajectory of a neutral atom into a slab at rest, by Born–Oppenheimer dynamics in VASP in the functional that is named. In r²SCAN this method passed our check against measured scattering and trapping of noble gases on graphite, which doesn't test damage or sputtering."], "members": [{"member": "point 1 of an evenly scattered sequence", "note": "Its own record lists a doubt.", "r²SCAN": -2.26}, {"member": "point 2 of an evenly scattered sequence", "note": "Its own record lists a doubt.", "r²SCAN": -2.26, "PBEsol": -2.22}, {"member": "point 3 of an evenly scattered sequence", "note": "Its own record lists a doubt.", "r²SCAN": -2.26}, {"member": "point 4 of an evenly scattered sequence", "note": "Its own record lists a doubt.", "r²SCAN": -2.25}, {"member": "point 5 of an evenly scattered sequence", "note": "Its own record lists a doubt.", "r²SCAN": -2.25, "PBEsol": -2.21}, {"member": "point 6 of an evenly scattered sequence", "note": "Its own record lists a doubt.", "r²SCAN": -2.26}], "agreement": {"margin": 0.1, "PBEsol against r²SCAN": {"on_each_member's_sign": {"agree": 2, "disagree": 0}, "on_each_pair's_order": {"agree": 0, "disagree": 0, "too_close_to_tell": 1}, "mean_difference": 0.04, "mean_absolute_difference_as_percent_of_the_mean_size": 1.8, "mean_absolute_difference_in_changes_between_members_as_percent_of_their_mean_size": null}}}, {"quantity": "the greatest kinetic energy of any of the slab's atoms, in eV", "methods_and_checks": ["Each value is from one trajectory of a neutral atom into a slab at rest, by Born–Oppenheimer dynamics in VASP in the functional that is named. In r²SCAN this method passed our check against measured scattering and trapping of noble gases on graphite, which doesn't test damage or sputtering."], "members": [{"member": "point 1 of an evenly scattered sequence", "note": "Its own record lists a doubt.", "r²SCAN": 0.22}, {"member": "point 2 of an evenly scattered sequence", "note": "Its own record lists a doubt.", "r²SCAN": 0.25, "PBEsol": 0.24}, {"member": "point 3 of an evenly scattered sequence", "note": "Its own record lists a doubt.", "r²SCAN": 0.21}, {"member": "point 4 of an evenly scattered sequence", "note": "Its own record lists a doubt.", "r²SCAN": 0.17}, {"member": "point 5 of an evenly scattered sequence", "note": "Its own record lists a doubt.", "r²SCAN": 0.19, "PBEsol": 0.19}, {"member": "point 6 of an evenly scattered sequence", "note": "Its own record lists a doubt.", "r²SCAN": 0.24}], "agreement": {"margin": 0.2, "PBEsol against r²SCAN": {"on_each_member's_sign": {"agree": 1, "disagree": 0, "too_close_to_tell": 1}, "on_each_pair's_order": {"agree": 0, "disagree": 0, "too_close_to_tell": 1}, "mean_difference": -0.005, "mean_absolute_difference_as_percent_of_the_mean_size": 2.3, "mean_absolute_difference_in_changes_between_members_as_percent_of_their_mean_size": null}}}, {"quantity": "the potential energy at the step with the greatest force on the projectile, in eV", "methods_and_checks": ["Single points in VASP on structures from one r²SCAN trajectory for each member, counted from the slab at rest and the projectile far away. All the methods share those structures, and what an impact leaves is partly chance, so their agreement doesn't make a jump between members a trend. No such energy has been checked against a measurement."], "members": [{"member": "point 1 of an evenly scattered sequence", "note": "Its own record lists a doubt.", "r²SCAN": 0.94, "r²SCAN+rVV10": 0.85, "PBEsol": 0.88, "RPBE": 1.1}, {"member": "point 2 of an evenly scattered sequence", "note": "Its own record lists a doubt.", "r²SCAN": 0.94, "r²SCAN+rVV10": 0.85, "PBEsol": 0.88, "RPBE": 1.12}, {"member": "point 3 of an evenly scattered sequence", "note": "Its own record lists a doubt.", "r²SCAN": 0.85, "r²SCAN+rVV10": 0.76, "PBEsol": 0.8, "RPBE": 1.04}, {"member": "point 4 of an evenly scattered sequence", "note": "Its own record lists a doubt.", "r²SCAN": 1.02, "r²SCAN+rVV10": 0.94, "PBEsol": 0.94, "RPBE": 1.17}, {"member": "point 5 of an evenly scattered sequence", "note": "Its own record lists a doubt.", "r²SCAN": 0.99, "r²SCAN+rVV10": 0.91, "PBEsol": 0.93, "RPBE": 1.16}, {"member": "point 6 of an evenly scattered sequence", "note": "Its own record lists a doubt.", "r²SCAN": 0.95, "r²SCAN+rVV10": 0.86, "PBEsol": 0.89, "RPBE": 1.12}], "agreement": {"margin": 0.2, "all methods": {"on_each_member's_sign": {"agree": 6, "disagree": 0}, "on_each_pair's_order": {"agree": 0, "disagree": 0, "too_close_to_tell": 15}}, "r²SCAN+rVV10 against r²SCAN": {"on_each_member's_sign": {"agree": 6, "disagree": 0}, "on_each_pair's_order": {"agree": 0, "disagree": 0, "too_close_to_tell": 15}, "mean_difference": -0.0867, "mean_absolute_difference_as_percent_of_the_mean_size": 9.1, "mean_absolute_difference_in_changes_between_members_as_percent_of_their_mean_size": null}, "PBEsol against r²SCAN": {"on_each_member's_sign": {"agree": 6, "disagree": 0}, "on_each_pair's_order": {"agree": 0, "disagree": 0, "too_close_to_tell": 15}, "mean_difference": -0.0617, "mean_absolute_difference_as_percent_of_the_mean_size": 6.5, "mean_absolute_difference_in_changes_between_members_as_percent_of_their_mean_size": null}, "RPBE against r²SCAN": {"on_each_member's_sign": {"agree": 6, "disagree": 0}, "on_each_pair's_order": {"agree": 0, "disagree": 0, "too_close_to_tell": 15}, "mean_difference": 0.17, "mean_absolute_difference_as_percent_of_the_mean_size": 17.9, "mean_absolute_difference_in_changes_between_members_as_percent_of_their_mean_size": null}}}]}